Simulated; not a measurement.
{"series": "Thermal ALD on C54-TiSi₂(131) from Ti(CH3CH(CH3)O)4", "what_changes": "the co-reactant", "about": "These values are gathered from the members' own records, and the series may have further members that aren't given here. A pair of members is compared in the methods that have both. The methods disagree on it if two put it in opposite orders, each by more than any stated margin, and it's otherwise too close to tell if one is within that margin. Signs are counted likewise. A percentage is null where the mean size is within the margin. Agreement between methods doesn't show that they're right.", "quantities": [{"quantity": "the lowest temperature at which the film grows, limited or not, in K", "methods_and_checks": ["Our own mean-field simulations of thermal ALD on one face of the film, every 25 °C from 50 to 650 °C, with rate constants from plane-wave DFT: rev-vdW-DF2's structures and vibrations, and each functional's single points. Doses are 10 Pa of the precursor for 2 s and 100 Pa of each co-reactant for 10 s. optB88-vdW is close kin to rev-vdW-DF2, and RPBE has no dispersion, which can give a molecule a false barrier to landing. The model has only the film's own surface and buries free carbon only where a quantity says so, so it can miss the decomposition that ends a real window. It assumes that by-products never return, so that an uphill cycle can run, that a dose of Si or B limits itself, and that just one layer of a compound film can react in a cycle, and mixes freely. It also assumes that H and a co-reactant's own species don't crowd the precursor's, though in DFT's layers they do. Many windows rest on that, so a note gives rev-vdW-DF2's value with shared crowding where it differs. Each cycle has its own list of steps, whose choice can change a carbon-bearing precursor's growth hundreds of times, and decide whether there is any. A full layer can jam, since a step's products need their whole size in it, which can give a false lack of growth. Growth can be very sensitive to those sizes: making one residue 7% smaller cut one cycle's a hundredfold, and giving fragments that differ only in H their own sizes, in place of one, moved some onsets by over 200 K, in several functionals alike. Growth counts as the film's where it's near its composition, the precursor doesn't go on depositing with its residues, and no one foreign solid stays favoured, with over one atom a nm² of its foreign elements on the face, through all the doses (in unlimited growth, the precursor's) of the last cycle, or of most of the last ones where they swing. One usually is after some dose, so a real film may be impure. Growth doesn't count as self-limited where a longer dose of the precursor, or of a co-reactant with Al or Zn, was found to raise the deposit steeply, to several layers. All four functionals put every checked deposition from a halide, a carbonyl or RuO4 too far uphill, by about half of its enthalpy's mean size, so a lack of growth, or etching, may be false even where they agree. This model missed our pass mark against published processes (70% of each outcome right, and temperatures within 50 K, better than guessing their median and 75% in order). So did an earlier version, whose cases guided its changes. It ran at its own doses, on flat faces, and is fitted to no case, but wasn't built blind to any. Growth counted, self-limited or not, at any temperature that the paper tried, unless one foreign solid stayed favoured. The figures are rev-vdW-DF2's. Its new cases are too few for a pass. Of 6 processes that grew the metal, it grew it in 3, but all of those are just old cases with one more dose. In 6 that grew an oxide or a nitride, it grew no metal, but nothing else either. For 7 precursors, its temperatures of decomposition were a mean 219 K from the published ones (42% of the absolute temperature; +162 K with its sign), or 120 K (23%; +40 K) if their carbon can become graphite, against 85 K for guessing their median. Many of the published ones are only upper bounds, and one is disputed. On the old cases, which are no test of the changes, it grew the metal in 19 of the 24 that did (RPBE in 4, and rev-vdW-DF2 in 2 if every adsorbate crowds every other), and wrongly in 3 of the 11 that didn't. It was off by 78 K (16%; +58 K) in 18 lowest reported temperatures of growth, against 47 K for guessing, and by 267 K (50%; +255 K) in 8 of decomposition, or 126 K (24%; +37 K) with graphite, against 86 K. Temperatures outside 50 to 650 °C count as those ends, and without graphite 9 of the 15 precursors didn't decompose below 650 °C. Most of the processes that grew the metal burn the ligands of Ru, Rh or Ir, and none confirms the model's growth from a chloride, or of a silicide or an aluminide. The model also missed our pass mark on published processes for Co, Cu, Ni, Pt, W and four nitrides, with no silicide or aluminide among them. They were listed beforehand, but the model was then changed after runs on closely related cycles, and a few weren't calculated. In rev-vdW-DF2 it grew the metal in 13 of 15 that did (7 if every adsorbate crowds every other, and 4 in RPBE), though two of those were only a Cu precursor's own decomposition. The count stayed at 13 until more of nitrogen's steps were added, which made it 14, but that came after these results had been seen, so the gain is no test. It grew the metal in just 2 of 12 more that had been set aside as poorer tests. It grew a conducting nitride in 2 of 10 that did, and only from 450 °C. Of 28 that gave an oxide, another nitride or nothing, it wrongly grew the conductor in 11 (4 with that crowding), and nothing in 14. With O₂ or O₃ as the only co-reactant, all 12 processes of Co, Cu, Ni and W really gave oxides, but it gave the metal in 7. It was off by a mean 122 K (23% of the absolute temperature; +89 K with its sign) in 11 lowest reported temperatures of growth, most of all on the nitrides, against 79 K for guessing their median. In 11 temperatures of decomposition, many only bounds and none on Cu or Ni, it was off by 264 K (51%; +264 K), or 135 K (26%; +84 K) with graphite, against 66 K. Those figures count as 650 °C the 2 that didn't grow below that, and the 7 that didn't decompose (1 with graphite)."], "members": [{"member": "Si2Cl6 and then H2", "note": "None up to 923 K in rev-vdW-DF2, r²SCAN+rVV10, optB88-vdW and RPBE. Any metal from the precursor by itself grows at this compound face's rates, though it would soon cover the face, so such growth may be false. The precursor's carbon has no sink in the model's main runs, so any that stays shuts the face, and limits the growth by assumption. A lack of deposition by the precursor alone, or a window's upper end, is therefore no sign that it's stable. In the other limit, if its carbon can also become graphite with no barrier, which may be too easy, the precursor alone first goes on depositing at 300 °C in rev-vdW-DF2. Only bare C atoms and chains become graphite, so any other fragments can jam the face, and delay that by over 100 K. Near or below the simulated amounts of O*, DFT's layers rebuild the face or react, so their saturation is unsure, and a real face may go on reacting."}, {"member": "Si2H6", "note": "None up to 923 K in rev-vdW-DF2, r²SCAN+rVV10, optB88-vdW and RPBE. The cycles already deposit from 498 K in RPBE (solid SiC), and only the favouring of that solid keeps this from counting. How much of it would form wasn't calculated. Any metal from the precursor by itself grows at this compound face's rates, though it would soon cover the face, so such growth may be false. The precursor's carbon has no sink in the model's main runs, so any that stays shuts the face, and limits the growth by assumption. A lack of deposition by the precursor alone, or a window's upper end, is therefore no sign that it's stable. In the other limit, if its carbon can also become graphite with no barrier, which may be too easy, the precursor alone first goes on depositing at 300 °C in rev-vdW-DF2. Only bare C atoms and chains become graphite, so any other fragments can jam the face, and delay that by over 100 K. Near or below the simulated amounts of Si*, DFT's layers rebuild the face or react, so their saturation is unsure, and a real face may go on reacting."}, {"member": "Si3H8", "note": "None up to 923 K in rev-vdW-DF2, r²SCAN+rVV10, optB88-vdW and RPBE. The cycles already deposit from 498 K in RPBE (solid SiC), and only the favouring of that solid keeps this from counting. How much of it would form wasn't calculated. Any metal from the precursor by itself grows at this compound face's rates, though it would soon cover the face, so such growth may be false. The precursor's carbon has no sink in the model's main runs, so any that stays shuts the face, and limits the growth by assumption. A lack of deposition by the precursor alone, or a window's upper end, is therefore no sign that it's stable. In the other limit, if its carbon can also become graphite with no barrier, which may be too easy, the precursor alone first goes on depositing at 300 °C in rev-vdW-DF2. Only bare C atoms and chains become graphite, so any other fragments can jam the face, and delay that by over 100 K. Near or below the simulated amounts of Si*, DFT's layers rebuild the face or react, so their saturation is unsure, and a real face may go on reacting."}, {"member": "SiCl4 and then H2", "note": "None up to 923 K in rev-vdW-DF2, r²SCAN+rVV10, optB88-vdW and RPBE. The cycles already deposit from 873 K in r²SCAN+rVV10 (solid SiO2), and only the favouring of that solid keeps this from counting. How much of it would form wasn't calculated. Any metal from the precursor by itself grows at this compound face's rates, though it would soon cover the face, so such growth may be false. The precursor's carbon has no sink in the model's main runs, so any that stays shuts the face, and limits the growth by assumption. A lack of deposition by the precursor alone, or a window's upper end, is therefore no sign that it's stable. In the other limit, if its carbon can also become graphite with no barrier, which may be too easy, the precursor alone first goes on depositing at 300 °C in rev-vdW-DF2. Only bare C atoms and chains become graphite, so any other fragments can jam the face, and delay that by over 100 K. Near or below the simulated amounts of O*, DFT's layers rebuild the face or react, so their saturation is unsure, and a real face may go on reacting."}, {"member": "SiH2Cl2", "note": "None up to 923 K in rev-vdW-DF2, r²SCAN+rVV10, optB88-vdW and RPBE. The cycles already deposit from 873 K in optB88-vdW (solid SiC) and 498 K in RPBE (solid SiC), and only the favouring of that solid keeps this from counting. How much of it would form wasn't calculated. Any metal from the precursor by itself grows at this compound face's rates, though it would soon cover the face, so such growth may be false. The precursor's carbon has no sink in the model's main runs, so any that stays shuts the face, and limits the growth by assumption. A lack of deposition by the precursor alone, or a window's upper end, is therefore no sign that it's stable. In the other limit, if its carbon can also become graphite with no barrier, which may be too easy, the precursor alone first goes on depositing at 300 °C in rev-vdW-DF2. Only bare C atoms and chains become graphite, so any other fragments can jam the face, and delay that by over 100 K. Near or below the simulated amounts of Si*, DFT's layers rebuild the face or react, so their saturation is unsure, and a real face may go on reacting."}, {"member": "SiH2I2", "note": "None up to 923 K in rev-vdW-DF2, r²SCAN+rVV10, optB88-vdW and RPBE. The cycles already deposit from 748 K in optB88-vdW (solid C) and 498 K in RPBE (solid SiC), and only the favouring of that solid keeps this from counting. How much of it would form wasn't calculated. Any metal from the precursor by itself grows at this compound face's rates, though it would soon cover the face, so such growth may be false. The precursor's carbon has no sink in the model's main runs, so any that stays shuts the face, and limits the growth by assumption. A lack of deposition by the precursor alone, or a window's upper end, is therefore no sign that it's stable. In the other limit, if its carbon can also become graphite with no barrier, which may be too easy, the precursor alone first goes on depositing at 300 °C in rev-vdW-DF2. Only bare C atoms and chains become graphite, so any other fragments can jam the face, and delay that by over 100 K. Near or below the simulated amounts of Si*, DFT's layers rebuild the face or react, so their saturation is unsure, and a real face may go on reacting."}, {"member": "SiH3CH3", "note": "None up to 923 K in rev-vdW-DF2, r²SCAN+rVV10, optB88-vdW and RPBE. Any metal from the precursor by itself grows at this compound face's rates, though it would soon cover the face, so such growth may be false. The precursor's carbon has no sink in the model's main runs, so any that stays shuts the face, and limits the growth by assumption. A lack of deposition by the precursor alone, or a window's upper end, is therefore no sign that it's stable. In the other limit, if its carbon can also become graphite with no barrier, which may be too easy, the precursor alone first goes on depositing at 300 °C in rev-vdW-DF2. Only bare C atoms and chains become graphite, so any other fragments can jam the face, and delay that by over 100 K. Near or below the simulated amounts of Si*, DFT's layers rebuild the face or react, so their saturation is unsure, and a real face may go on reacting."}, {"member": "SiH3Cl", "note": "None up to 923 K in rev-vdW-DF2, r²SCAN+rVV10, optB88-vdW and RPBE. The cycles already deposit from 498 K in RPBE (solid SiC), and only the favouring of that solid keeps this from counting. How much of it would form wasn't calculated. Any metal from the precursor by itself grows at this compound face's rates, though it would soon cover the face, so such growth may be false. The precursor's carbon has no sink in the model's main runs, so any that stays shuts the face, and limits the growth by assumption. A lack of deposition by the precursor alone, or a window's upper end, is therefore no sign that it's stable. In the other limit, if its carbon can also become graphite with no barrier, which may be too easy, the precursor alone first goes on depositing at 300 °C in rev-vdW-DF2. Only bare C atoms and chains become graphite, so any other fragments can jam the face, and delay that by over 100 K. Near or below the simulated amounts of Si*, DFT's layers rebuild the face or react, so their saturation is unsure, and a real face may go on reacting."}, {"member": "SiH3N(CH3)2", "note": "None up to 923 K in rev-vdW-DF2, r²SCAN+rVV10, optB88-vdW and RPBE. The cycles already deposit from 498 K in RPBE (solid SiC), and only the favouring of that solid keeps this from counting. How much of it would form wasn't calculated. Any metal from the precursor by itself grows at this compound face's rates, though it would soon cover the face, so such growth may be false. The precursor's carbon has no sink in the model's main runs, so any that stays shuts the face, and limits the growth by assumption. A lack of deposition by the precursor alone, or a window's upper end, is therefore no sign that it's stable. In the other limit, if its carbon can also become graphite with no barrier, which may be too easy, the precursor alone first goes on depositing at 300 °C in rev-vdW-DF2. Only bare C atoms and chains become graphite, so any other fragments can jam the face, and delay that by over 100 K. Near or below the simulated amounts of Si*, DFT's layers rebuild the face or react, so their saturation is unsure, and a real face may go on reacting."}, {"member": "SiH4", "note": "None up to 923 K in rev-vdW-DF2, r²SCAN+rVV10, optB88-vdW and RPBE. The cycles already deposit from 498 K in RPBE (solid SiC), and only the favouring of that solid keeps this from counting. How much of it would form wasn't calculated. Any metal from the precursor by itself grows at this compound face's rates, though it would soon cover the face, so such growth may be false. The precursor's carbon has no sink in the model's main runs, so any that stays shuts the face, and limits the growth by assumption. A lack of deposition by the precursor alone, or a window's upper end, is therefore no sign that it's stable. In the other limit, if its carbon can also become graphite with no barrier, which may be too easy, the precursor alone first goes on depositing at 300 °C in rev-vdW-DF2. Only bare C atoms and chains become graphite, so any other fragments can jam the face, and delay that by over 100 K. Near or below the simulated amounts of Si*, DFT's layers rebuild the face or react, so their saturation is unsure, and a real face may go on reacting."}, {"member": "SiH4 and then H2", "note": "None up to 923 K in rev-vdW-DF2, r²SCAN+rVV10 and optB88-vdW. The cycles already deposit from 773 K in rev-vdW-DF2 (solid SiO2), 823 K in r²SCAN+rVV10 (solid SiO2), 773 K in optB88-vdW (solid SiO2) and 498 K in RPBE (solid SiC), and only the favouring of that solid keeps this from counting. How much of it would form wasn't calculated. Any metal from the precursor by itself grows at this compound face's rates, though it would soon cover the face, so such growth may be false. The precursor's carbon has no sink in the model's main runs, so any that stays shuts the face, and limits the growth by assumption. A lack of deposition by the precursor alone, or a window's upper end, is therefore no sign that it's stable. In the other limit, if its carbon can also become graphite with no barrier, which may be too easy, the precursor alone first goes on depositing at 300 °C in rev-vdW-DF2. Only bare C atoms and chains become graphite, so any other fragments can jam the face, and delay that by over 100 K. Near or below the simulated amounts of O* and Si*, DFT's layers rebuild the face or react, so their saturation is unsure, and a real face may go on reacting.", "RPBE": 823.0}, {"member": "SiHCl3 and then H2", "note": "None up to 923 K in rev-vdW-DF2, r²SCAN+rVV10 and optB88-vdW. With shared crowding, 848 K. Any metal from the precursor by itself grows at this compound face's rates, though it would soon cover the face, so such growth may be false. The precursor's carbon has no sink in the model's main runs, so any that stays shuts the face, and limits the growth by assumption. A lack of deposition by the precursor alone, or a window's upper end, is therefore no sign that it's stable. In the other limit, if its carbon can also become graphite with no barrier, which may be too easy, the precursor alone first goes on depositing at 300 °C in rev-vdW-DF2. Only bare C atoms and chains become graphite, so any other fragments can jam the face, and delay that by over 100 K. Up to 400 °C the film is etched as TiCl4 in only some functionals (350 to 400 °C in rev-vdW-DF2; 300 to 400 °C in optB88-vdW), so that may be their error. Near or below the simulated amounts of O*, DFT's layers rebuild the face or react, so their saturation is unsure, and a real face may go on reacting.", "RPBE": 848.0}]}, {"quantity": "the width of the film's window of self-limited growth up to 400 °C, in K (25 for each temperature in it)", "methods_and_checks": ["Our own mean-field simulations of thermal ALD on one face of the film, every 25 °C from 50 to 650 °C, with rate constants from plane-wave DFT: rev-vdW-DF2's structures and vibrations, and each functional's single points. Doses are 10 Pa of the precursor for 2 s and 100 Pa of each co-reactant for 10 s. optB88-vdW is close kin to rev-vdW-DF2, and RPBE has no dispersion, which can give a molecule a false barrier to landing. The model has only the film's own surface and buries free carbon only where a quantity says so, so it can miss the decomposition that ends a real window. It assumes that by-products never return, so that an uphill cycle can run, that a dose of Si or B limits itself, and that just one layer of a compound film can react in a cycle, and mixes freely. It also assumes that H and a co-reactant's own species don't crowd the precursor's, though in DFT's layers they do. Many windows rest on that, so a note gives rev-vdW-DF2's value with shared crowding where it differs. Each cycle has its own list of steps, whose choice can change a carbon-bearing precursor's growth hundreds of times, and decide whether there is any. A full layer can jam, since a step's products need their whole size in it, which can give a false lack of growth. Growth can be very sensitive to those sizes: making one residue 7% smaller cut one cycle's a hundredfold, and giving fragments that differ only in H their own sizes, in place of one, moved some onsets by over 200 K, in several functionals alike. Growth counts as the film's where it's near its composition, the precursor doesn't go on depositing with its residues, and no one foreign solid stays favoured, with over one atom a nm² of its foreign elements on the face, through all the doses (in unlimited growth, the precursor's) of the last cycle, or of most of the last ones where they swing. One usually is after some dose, so a real film may be impure. Growth doesn't count as self-limited where a longer dose of the precursor, or of a co-reactant with Al or Zn, was found to raise the deposit steeply, to several layers. All four functionals put every checked deposition from a halide, a carbonyl or RuO4 too far uphill, by about half of its enthalpy's mean size, so a lack of growth, or etching, may be false even where they agree. This model missed our pass mark against published processes (70% of each outcome right, and temperatures within 50 K, better than guessing their median and 75% in order). So did an earlier version, whose cases guided its changes. It ran at its own doses, on flat faces, and is fitted to no case, but wasn't built blind to any. Growth counted, self-limited or not, at any temperature that the paper tried, unless one foreign solid stayed favoured. The figures are rev-vdW-DF2's. Its new cases are too few for a pass. Of 6 processes that grew the metal, it grew it in 3, but all of those are just old cases with one more dose. In 6 that grew an oxide or a nitride, it grew no metal, but nothing else either. For 7 precursors, its temperatures of decomposition were a mean 219 K from the published ones (42% of the absolute temperature; +162 K with its sign), or 120 K (23%; +40 K) if their carbon can become graphite, against 85 K for guessing their median. Many of the published ones are only upper bounds, and one is disputed. On the old cases, which are no test of the changes, it grew the metal in 19 of the 24 that did (RPBE in 4, and rev-vdW-DF2 in 2 if every adsorbate crowds every other), and wrongly in 3 of the 11 that didn't. It was off by 78 K (16%; +58 K) in 18 lowest reported temperatures of growth, against 47 K for guessing, and by 267 K (50%; +255 K) in 8 of decomposition, or 126 K (24%; +37 K) with graphite, against 86 K. Temperatures outside 50 to 650 °C count as those ends, and without graphite 9 of the 15 precursors didn't decompose below 650 °C. Most of the processes that grew the metal burn the ligands of Ru, Rh or Ir, and none confirms the model's growth from a chloride, or of a silicide or an aluminide. The model also missed our pass mark on published processes for Co, Cu, Ni, Pt, W and four nitrides, with no silicide or aluminide among them. They were listed beforehand, but the model was then changed after runs on closely related cycles, and a few weren't calculated. In rev-vdW-DF2 it grew the metal in 13 of 15 that did (7 if every adsorbate crowds every other, and 4 in RPBE), though two of those were only a Cu precursor's own decomposition. The count stayed at 13 until more of nitrogen's steps were added, which made it 14, but that came after these results had been seen, so the gain is no test. It grew the metal in just 2 of 12 more that had been set aside as poorer tests. It grew a conducting nitride in 2 of 10 that did, and only from 450 °C. Of 28 that gave an oxide, another nitride or nothing, it wrongly grew the conductor in 11 (4 with that crowding), and nothing in 14. With O₂ or O₃ as the only co-reactant, all 12 processes of Co, Cu, Ni and W really gave oxides, but it gave the metal in 7. It was off by a mean 122 K (23% of the absolute temperature; +89 K with its sign) in 11 lowest reported temperatures of growth, most of all on the nitrides, against 79 K for guessing their median. In 11 temperatures of decomposition, many only bounds and none on Cu or Ni, it was off by 264 K (51%; +264 K), or 135 K (26%; +84 K) with graphite, against 66 K. Those figures count as 650 °C the 2 that didn't grow below that, and the 7 that didn't decompose (1 with graphite)."], "members": [{"member": "Si2Cl6 and then H2", "note": "Any metal from the precursor by itself grows at this compound face's rates, though it would soon cover the face, so such growth may be false. The precursor's carbon has no sink in the model's main runs, so any that stays shuts the face, and limits the growth by assumption. A lack of deposition by the precursor alone, or a window's upper end, is therefore no sign that it's stable. In the other limit, if its carbon can also become graphite with no barrier, which may be too easy, the precursor alone first goes on depositing at 300 °C in rev-vdW-DF2. Only bare C atoms and chains become graphite, so any other fragments can jam the face, and delay that by over 100 K. Near or below the simulated amounts of O*, DFT's layers rebuild the face or react, so their saturation is unsure, and a real face may go on reacting.", "rev-vdW-DF2": 0.0, "r²SCAN+rVV10": 0.0, "optB88-vdW": 0.0, "RPBE": 0.0}, {"member": "Si2H6", "note": "Any metal from the precursor by itself grows at this compound face's rates, though it would soon cover the face, so such growth may be false. The precursor's carbon has no sink in the model's main runs, so any that stays shuts the face, and limits the growth by assumption. A lack of deposition by the precursor alone, or a window's upper end, is therefore no sign that it's stable. In the other limit, if its carbon can also become graphite with no barrier, which may be too easy, the precursor alone first goes on depositing at 300 °C in rev-vdW-DF2. Only bare C atoms and chains become graphite, so any other fragments can jam the face, and delay that by over 100 K. Near or below the simulated amounts of Si*, DFT's layers rebuild the face or react, so their saturation is unsure, and a real face may go on reacting.", "rev-vdW-DF2": 0.0, "r²SCAN+rVV10": 0.0, "optB88-vdW": 0.0, "RPBE": 0.0}, {"member": "Si3H8", "note": "Any metal from the precursor by itself grows at this compound face's rates, though it would soon cover the face, so such growth may be false. The precursor's carbon has no sink in the model's main runs, so any that stays shuts the face, and limits the growth by assumption. A lack of deposition by the precursor alone, or a window's upper end, is therefore no sign that it's stable. In the other limit, if its carbon can also become graphite with no barrier, which may be too easy, the precursor alone first goes on depositing at 300 °C in rev-vdW-DF2. Only bare C atoms and chains become graphite, so any other fragments can jam the face, and delay that by over 100 K. Near or below the simulated amounts of Si*, DFT's layers rebuild the face or react, so their saturation is unsure, and a real face may go on reacting.", "rev-vdW-DF2": 0.0, "r²SCAN+rVV10": 0.0, "optB88-vdW": 0.0, "RPBE": 0.0}, {"member": "SiCl4 and then H2", "note": "Any metal from the precursor by itself grows at this compound face's rates, though it would soon cover the face, so such growth may be false. The precursor's carbon has no sink in the model's main runs, so any that stays shuts the face, and limits the growth by assumption. A lack of deposition by the precursor alone, or a window's upper end, is therefore no sign that it's stable. In the other limit, if its carbon can also become graphite with no barrier, which may be too easy, the precursor alone first goes on depositing at 300 °C in rev-vdW-DF2. Only bare C atoms and chains become graphite, so any other fragments can jam the face, and delay that by over 100 K. Near or below the simulated amounts of O*, DFT's layers rebuild the face or react, so their saturation is unsure, and a real face may go on reacting.", "rev-vdW-DF2": 0.0, "r²SCAN+rVV10": 0.0, "optB88-vdW": 0.0, "RPBE": 0.0}, {"member": "SiH2Cl2", "note": "Any metal from the precursor by itself grows at this compound face's rates, though it would soon cover the face, so such growth may be false. The precursor's carbon has no sink in the model's main runs, so any that stays shuts the face, and limits the growth by assumption. A lack of deposition by the precursor alone, or a window's upper end, is therefore no sign that it's stable. In the other limit, if its carbon can also become graphite with no barrier, which may be too easy, the precursor alone first goes on depositing at 300 °C in rev-vdW-DF2. Only bare C atoms and chains become graphite, so any other fragments can jam the face, and delay that by over 100 K. Near or below the simulated amounts of Si*, DFT's layers rebuild the face or react, so their saturation is unsure, and a real face may go on reacting.", "rev-vdW-DF2": 0.0, "r²SCAN+rVV10": 0.0, "optB88-vdW": 0.0, "RPBE": 0.0}, {"member": "SiH2I2", "note": "Any metal from the precursor by itself grows at this compound face's rates, though it would soon cover the face, so such growth may be false. The precursor's carbon has no sink in the model's main runs, so any that stays shuts the face, and limits the growth by assumption. A lack of deposition by the precursor alone, or a window's upper end, is therefore no sign that it's stable. In the other limit, if its carbon can also become graphite with no barrier, which may be too easy, the precursor alone first goes on depositing at 300 °C in rev-vdW-DF2. Only bare C atoms and chains become graphite, so any other fragments can jam the face, and delay that by over 100 K. Near or below the simulated amounts of Si*, DFT's layers rebuild the face or react, so their saturation is unsure, and a real face may go on reacting.", "rev-vdW-DF2": 0.0, "r²SCAN+rVV10": 0.0, "optB88-vdW": 0.0, "RPBE": 0.0}, {"member": "SiH3CH3", "note": "Any metal from the precursor by itself grows at this compound face's rates, though it would soon cover the face, so such growth may be false. The precursor's carbon has no sink in the model's main runs, so any that stays shuts the face, and limits the growth by assumption. A lack of deposition by the precursor alone, or a window's upper end, is therefore no sign that it's stable. In the other limit, if its carbon can also become graphite with no barrier, which may be too easy, the precursor alone first goes on depositing at 300 °C in rev-vdW-DF2. Only bare C atoms and chains become graphite, so any other fragments can jam the face, and delay that by over 100 K. Near or below the simulated amounts of Si*, DFT's layers rebuild the face or react, so their saturation is unsure, and a real face may go on reacting.", "rev-vdW-DF2": 0.0, "r²SCAN+rVV10": 0.0, "optB88-vdW": 0.0, "RPBE": 0.0}, {"member": "SiH3Cl", "note": "Any metal from the precursor by itself grows at this compound face's rates, though it would soon cover the face, so such growth may be false. The precursor's carbon has no sink in the model's main runs, so any that stays shuts the face, and limits the growth by assumption. A lack of deposition by the precursor alone, or a window's upper end, is therefore no sign that it's stable. In the other limit, if its carbon can also become graphite with no barrier, which may be too easy, the precursor alone first goes on depositing at 300 °C in rev-vdW-DF2. Only bare C atoms and chains become graphite, so any other fragments can jam the face, and delay that by over 100 K. Near or below the simulated amounts of Si*, DFT's layers rebuild the face or react, so their saturation is unsure, and a real face may go on reacting.", "rev-vdW-DF2": 0.0, "r²SCAN+rVV10": 0.0, "optB88-vdW": 0.0, "RPBE": 0.0}, {"member": "SiH3N(CH3)2", "note": "Any metal from the precursor by itself grows at this compound face's rates, though it would soon cover the face, so such growth may be false. The precursor's carbon has no sink in the model's main runs, so any that stays shuts the face, and limits the growth by assumption. A lack of deposition by the precursor alone, or a window's upper end, is therefore no sign that it's stable. In the other limit, if its carbon can also become graphite with no barrier, which may be too easy, the precursor alone first goes on depositing at 300 °C in rev-vdW-DF2. Only bare C atoms and chains become graphite, so any other fragments can jam the face, and delay that by over 100 K. Near or below the simulated amounts of Si*, DFT's layers rebuild the face or react, so their saturation is unsure, and a real face may go on reacting.", "rev-vdW-DF2": 0.0, "r²SCAN+rVV10": 0.0, "optB88-vdW": 0.0, "RPBE": 0.0}, {"member": "SiH4", "note": "Any metal from the precursor by itself grows at this compound face's rates, though it would soon cover the face, so such growth may be false. The precursor's carbon has no sink in the model's main runs, so any that stays shuts the face, and limits the growth by assumption. A lack of deposition by the precursor alone, or a window's upper end, is therefore no sign that it's stable. In the other limit, if its carbon can also become graphite with no barrier, which may be too easy, the precursor alone first goes on depositing at 300 °C in rev-vdW-DF2. Only bare C atoms and chains become graphite, so any other fragments can jam the face, and delay that by over 100 K. Near or below the simulated amounts of Si*, DFT's layers rebuild the face or react, so their saturation is unsure, and a real face may go on reacting.", "rev-vdW-DF2": 0.0, "r²SCAN+rVV10": 0.0, "optB88-vdW": 0.0, "RPBE": 0.0}, {"member": "SiH4 and then H2", "note": "Any metal from the precursor by itself grows at this compound face's rates, though it would soon cover the face, so such growth may be false. The precursor's carbon has no sink in the model's main runs, so any that stays shuts the face, and limits the growth by assumption. A lack of deposition by the precursor alone, or a window's upper end, is therefore no sign that it's stable. In the other limit, if its carbon can also become graphite with no barrier, which may be too easy, the precursor alone first goes on depositing at 300 °C in rev-vdW-DF2. Only bare C atoms and chains become graphite, so any other fragments can jam the face, and delay that by over 100 K. Near or below the simulated amounts of O* and Si*, DFT's layers rebuild the face or react, so their saturation is unsure, and a real face may go on reacting.", "rev-vdW-DF2": 0.0, "r²SCAN+rVV10": 0.0, "optB88-vdW": 0.0, "RPBE": 0.0}, {"member": "SiHCl3 and then H2", "note": "Any metal from the precursor by itself grows at this compound face's rates, though it would soon cover the face, so such growth may be false. The precursor's carbon has no sink in the model's main runs, so any that stays shuts the face, and limits the growth by assumption. A lack of deposition by the precursor alone, or a window's upper end, is therefore no sign that it's stable. In the other limit, if its carbon can also become graphite with no barrier, which may be too easy, the precursor alone first goes on depositing at 300 °C in rev-vdW-DF2. Only bare C atoms and chains become graphite, so any other fragments can jam the face, and delay that by over 100 K. Up to 400 °C the film is etched as TiCl4 in only some functionals (350 to 400 °C in rev-vdW-DF2; 300 to 400 °C in optB88-vdW), so that may be their error. Near or below the simulated amounts of O*, DFT's layers rebuild the face or react, so their saturation is unsure, and a real face may go on reacting.", "rev-vdW-DF2": 0.0, "r²SCAN+rVV10": 0.0, "optB88-vdW": 0.0, "RPBE": 0.0}], "agreement": {"margin": 25.0, "all methods but RPBE": {"on_each_member's_sign": {"agree": 0, "disagree": 0, "too_close_to_tell": 12}, "on_each_pair's_order": {"agree": 0, "disagree": 0, "too_close_to_tell": 66}}, "all methods": {"on_each_member's_sign": {"agree": 0, "disagree": 0, "too_close_to_tell": 12}, "on_each_pair's_order": {"agree": 0, "disagree": 0, "too_close_to_tell": 66}}, "r²SCAN+rVV10 against rev-vdW-DF2": {"on_each_member's_sign": {"agree": 0, "disagree": 0, "too_close_to_tell": 12}, "on_each_pair's_order": {"agree": 0, "disagree": 0, "too_close_to_tell": 66}, "mean_difference": 0.0, "mean_absolute_difference_as_percent_of_the_mean_size": null, "mean_absolute_difference_in_changes_between_members_as_percent_of_their_mean_size": null}, "optB88-vdW against rev-vdW-DF2": {"on_each_member's_sign": {"agree": 0, "disagree": 0, "too_close_to_tell": 12}, "on_each_pair's_order": {"agree": 0, "disagree": 0, "too_close_to_tell": 66}, "mean_difference": 0.0, "mean_absolute_difference_as_percent_of_the_mean_size": null, "mean_absolute_difference_in_changes_between_members_as_percent_of_their_mean_size": null}, "RPBE against rev-vdW-DF2": {"on_each_member's_sign": {"agree": 0, "disagree": 0, "too_close_to_tell": 12}, "on_each_pair's_order": {"agree": 0, "disagree": 0, "too_close_to_tell": 66}, "mean_difference": 0.0, "mean_absolute_difference_as_percent_of_the_mean_size": null, "mean_absolute_difference_in_changes_between_members_as_percent_of_their_mean_size": null}}}]}